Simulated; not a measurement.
{"material": "Ia-3 Ho₂O₃(110) on R-3c LaAlO₃(11-20)", "family": "junctions of semiconductors and insulators", "design": {"substrate": "LaAlO3", "film": "Ho2O3", "fit": 1}, "method": "One abrupt interface between two stoichiometric slabs in vacuum, at 0 K, with the film strained to the substrate. Indices are on the axes of each space group's standard setting. Each crystal was relaxed beforehand in r²SCAN+rVV10 in VASP. The learned potential PET-MAD ranked its faces and endings, and with D3 chose the arrangement, and but for magnetic metals and some other magnets set the film's thinning and inner displacements and each slab's far face, which DFT holds as they are. r²SCAN+rVV10 in our DFT code (PAW, 480 eV, dipole correction) relaxed up to 6 Å on each side of the interface, and the same atoms of each slab alone, for up to three pairs of endings. The values are those of the pair with the highest work of separation less the cost of its two cuts, which is the potential's less what the bare slabs gain in DFT. Band edges are those of the unstrained bulk crystals in HSE06, plus any spin–orbit shift from r²SCAN in VASP, lined up by the atoms' potentials in each slab's middle, and followed to the interface along any field there.", "check_against_measurements": {"summary": "The valence offsets were compared with published measurements on 103 pairs, whatever face was measured, and the conduction offsets on 40, many of them derived from measured gaps. They were 0.91 and 0.93 eV off (root mean square). Half of the valence offsets were within 0.38 eV, but 19 missed by over 1 eV, and the worst by 3.9 eV. Sorted afterwards, those with a face that is said to be made neutral by a partly filled plane, or with a warning of a field, did no better than predicting no change, and those with a gap of over 6 eV were about 1.2 eV off. The work and the dipole are unchecked. About a fifth of the library was added after this comparison: most of its magnets, ordered alloys and semimetals, every crystal of over 24 atoms, and those with Pr, Nd or a noble gas.", "properties": {"valence offset": {"bar": "missed, with a mean error in a change of 0.92 eV, against a bar of 0.35 and 1.76 for predicting no change", "least_change_taken_as_resolved": "0.95 eV"}, "conduction offset": {"bar": "missed, with a mean error in a change of 0.70 eV, against a bar of 0.35 and 1.42 for predicting no change", "least_change_taken_as_resolved": "0.95 eV"}}}, "known_limit": "Where our DFT code holds a lanthanide's 4f shell in the core, it uses pslibrary's PAW files with an added f projector. That projector was set by agreement with VASP, so a repeat in VASP isn't wholly independent.", "warnings": ["The 4f electrons of Ho are held in the core, as for a trivalent atom, by pslibrary's PAW files with an added f projector that was set by agreement with VASP.", "Only those faces of Ho₂O₃ that have small cells were tried, so it may have one of lower energy.", "Nothing tests how far the two crystals would react in time, or whether this interface could be grown. Other faces, endings or oxygen contents can give very different values."], "caution": "Some of these results are doubtful; see the notes after them.", "substrate": {"formula": "LaAlO3", "space_group": "R-3c", "lattice_lengths_A": [5.35, 5.35, 13.066], "face": "(11-20)", "cells_in_the_ending": 1, "outer_planes_before_relaxing": "O₂, La₂Al₂O at 1.4 Å, O at 1.6 Å, O₄ at 2.8 Å (the cut goes through a plane of O₄, and leaves it partly filled, with O₂)", "on_the_relaxed_bare_face": "each element's outermost atom lies at a depth of 0.0 Å for O, 0.9 Å for La and 1.1 Å for Al", "hse06_gap_eV": 5.24, "r2scan_rvv10_gap_without_spin_orbit_coupling_eV": 4.34, "spin_orbit_coupling_included": true, "bare_ionisation_energy_eV": 7.44, "bare_electron_affinity_eV": 2.19}, "film": {"formula": "Ho2O3", "space_group": "Ia-3", "lattice_lengths_A": [10.5, 10.5, 10.5], "face": "(110)", "cells_in_the_ending": 1, "outer_planes_before_relaxing": "Ho₃O₃, HoO₃ at 0.4 Å, HoO₃ at 1.9 Å, Ho₃O₂ at 2.2 Å", "on_the_relaxed_bare_face": "each element's outermost atom lies at a depth of 0.0 Å for O and 0.1 Å for Ho", "note": "The lattice lengths are the unstrained crystal's, and the bare levels the strained film's.", "hse06_gap_eV": 5.54, "r2scan_rvv10_gap_without_spin_orbit_coupling_eV": 4.48, "spin_orbit_coupling_included": true, "bare_ionisation_energy_eV": 5.95, "bare_electron_affinity_eV": 0.41}, "fit": "1 cell of Ho₂O₃(110) on 2 of LaAlO₃(11-20), with [1-11] along [1-102], in 80.7 Å² and 240 atoms; the film is strained by +1.9% and +1.6% in the plane and −1.4% along its normal", "values": {"valence_offset_eV": 0.2, "conduction_offset_eV": 0.49, "work_of_separation_J_per_m2": 2.42, "shortest_distance_across_A": 1.87, "interface_dipole_eV": -1.3, "alignment": "staggered (type II), with the lower conduction edge in LaAlO₃ and the higher valence edge in Ho₂O₃"}, "standard_errors": {}, "definitions": {"valence_offset_eV": "The film's valence edge less the substrate's.", "conduction_offset_eV": "The film's conduction edge less the substrate's.", "work_of_separation_J_per_m2": "The energy to part the interface into two relaxed slabs, with the film still strained.", "shortest_distance_across_A": "The shortest distance between an atom of the substrate and one of the film.", "interface_dipole_eV": "How far joining raises the film's levels against the substrate's, from where a common vacuum level puts them."}, "search": ["the learned potential PET-MAD, with D3's dispersion, relaxed 64 placings of 6 pairs of endings, and has a work of separation of 2.42 J/m² for this one", "LaAlO₃ ends, before relaxing and in one cell of its face, in O₂, La₂Al₂O at 1.4 Å, O at 1.6 Å, O₄ at 2.8 Å (the cut goes through a plane of O₄, and leaves it partly filled, with O₂)", "Ho₂O₃ ends, before relaxing and in one cell of its face, in Ho₃O₃, HoO₃ at 0.4 Å, HoO₃ at 1.9 Å, Ho₃O₂ at 2.2 Å", "the potential has no spin, and was given Y in place of Ho"], "other_endings": ["in the same DFT with LaAlO₃ ending in O₂, La₂Al₂O at 1.2 Å, O at 1.4 Å, O₄ at 2.6 Å (the cut goes through a plane of O₄, and leaves it partly filled, with O₂), which ranks 0.65 J/m² behind: valence offset −0.12 eV, conduction offset +0.17 eV, dipole −1.72 eV and work of separation 1.62 J/m², with a bare ionisation energy of 7.54 eV for LaAlO₃ and Ho–O nearest across (its joined cell's furthest atom, of La, moved 0.66 Å)", "in the same DFT with Ho₂O₃ ending in HoO₃, Ho₃O₂ at 0.4 Å, O at 0.6 Å, Ho₃O₃ at 2.1 Å, which ranks 0.70 J/m² behind: valence offset +0.30 eV, conduction offset +0.59 eV, dipole −1.00 eV and work of separation 1.72 J/m², with a bare ionisation energy of 6.14 eV for Ho₂O₃ and Ho–O nearest across (its joined cell's furthest atom, of La, moved 0.59 Å)"], "bonding": "shortest distance across 1.87 Å (O–Al, the film's atom first); contacts within 1.17 times their covalent radii and 0.7 Å of both atoms' shortest: O–Al 5.0 per nm² at 1.87–2.14 Å, Ho–O 16.1 per nm² at 2.24–3.01 Å, O–La 5.0 per nm² at 2.49–2.80 Å", "structure": {"cell_A": [[5.319, 7.558, 0.0], [-5.36, 7.558, 0.0], [0.0, 0.0, 50.4]], "symbols": "O O O La La Al Al O O O O O O La La Al Al O O O O O O La La Al Al O O O O O O La La Al Al O O O O O O La La Al Al O O O O O O La La Al Al O O O O O O La La Al Al O O O O O O La La Al Al O O O O O O La La Al Al O O O O O O La La Al Al O O O O O O La La Al Al O O O O O O La La Al Al O O O O O O La La Al Al O O O O O O La La Al Al O O O O Ho O O Ho Ho O O Ho O Ho O O O Ho Ho O O O Ho O Ho O O Ho Ho O O Ho O Ho O O O Ho Ho O O O Ho O Ho O O Ho Ho O O Ho O Ho O O O Ho Ho O O O Ho O Ho O O Ho Ho O O Ho O Ho O O O Ho Ho O O O Ho O Ho O O Ho Ho O O Ho O Ho O O O Ho Ho O O O Ho", "substrate_atoms": 140, "positions_from_the_learned_potential_A": [[-3.7, 7.58, 7.18], [1.63, 3.77, 7.23], [-0.2, 13.24, 8.03], [2.6, 5.68, 8.15], [-2.76, 9.45, 8.17], [-5.19, 7.53, 8.28], [0.12, 11.37, 8.3], [-0.13, 9.44, 8.2], [-1.45, 11.38, 9.38], [1.24, 7.45, 9.7], [3.96, 7.52, 9.46], [1.19, 3.87, 9.77], [-2.71, 9.45, 10.77], [-0.04, 9.44, 10.9], [-0.08, 13.25, 10.92], [-2.69, 11.33, 10.9], [2.64, 7.56, 10.9], [2.71, 5.67, 11.02], [-4.03, 7.65, 12.25], [-1.27, 11.23, 12.14], [1.44, 3.69, 12.36], [-1.36, 7.66, 12.24], [-0.04, 13.23, 13.42], [2.65, 5.67, 13.57], [-2.7, 9.45, 13.57], [5.32, 7.56, 13.57], [-0.03, 11.34, 13.57], [-0.03, 9.45, 13.72], [-1.44, 11.44, 14.84], [1.39, 7.45, 14.84], [4.06, 7.45, 14.99], [1.25, 3.89, 14.99], [-2.7, 9.45, 16.1], [-0.03, 9.45, 16.25], [-0.04, 13.23, 16.25], [2.66, 3.78, 16.25], [2.65, 7.56, 16.25], [2.65, 5.67, 16.4], [-4.1, 7.66, 17.51], [-1.29, 11.23, 17.51], [1.4, 3.67, 17.66], [-1.43, 7.66, 17.66], [-0.04, 13.23, 18.77], [2.65, 5.67, 18.92], [-2.7, 9.45, 18.92], [5.32, 7.56, 18.92], [-0.03, 11.34, 18.92], [-0.03, 9.45, 19.07], [-1.45, 11.42, 20.15], [1.42, 7.5, 20.15], [4.08, 7.46, 20.36], [1.26, 3.84, 20.31], [-2.64, 9.45, 21.54], [-0.01, 9.46, 21.55], [0.01, 13.25, 21.6], [2.66, 3.8, 21.56], [2.64, 7.53, 21.59], [2.61, 5.67, 21.66], [-4.18, 7.65, 22.78], [-1.27, 11.39, 22.79], [1.38, 3.72, 22.96], [-1.52, 7.51, 23.12], [0.12, 13.24, 24.27], [2.68, 5.62, 24.24], [-2.68, 9.53, 24.19], [-5.33, 7.57, 24.3], [0.01, 11.31, 24.16], [-0.15, 1.9, 24.25], [1.43, 7.54, 25.43], [1.27, 3.77, 25.6], [1.64, 7.58, 7.18], [1.61, 11.33, 7.23], [-0.18, 5.68, 8.03], [-2.74, 5.68, 8.15], [2.58, 9.45, 8.17], [0.15, 7.53, 8.28], [0.14, 3.81, 8.3], [-0.11, 1.88, 8.2], [-1.43, 3.82, 9.38], [-4.1, 7.45, 9.7], [-1.38, 7.52, 9.46], [1.17, 11.43, 9.77], [2.63, 9.45, 10.77], [-0.02, 1.88, 10.9], [-0.06, 5.69, 10.92], [-2.67, 3.77, 10.9], [-2.69, 7.56, 10.9], [-2.63, 5.67, 11.02], [1.31, 7.65, 12.25], [-1.25, 3.67, 12.14], [1.42, 11.25, 12.36], [3.98, 7.66, 12.24], [-0.02, 5.67, 13.42], [-2.68, 5.67, 13.57], [2.64, 9.45, 13.57], [-0.02, 7.56, 13.57], [-0.01, 3.78, 13.57], [-0.01, 1.89, 13.72], [-1.42, 3.89, 14.84], [-3.95, 7.45, 14.84], [-1.28, 7.45, 14.99], [1.23, 11.44, 14.99], [2.64, 9.45, 16.1], [-0.01, 1.89, 16.25], [-0.02, 5.67, 16.25], [2.64, 11.34, 16.25], [-2.69, 7.56, 16.25], [-2.68, 5.67, 16.4], [1.24, 7.66, 17.51], [-1.27, 3.67, 17.51], [1.38, 11.23, 17.66], [3.91, 7.66, 17.66], [-0.02, 5.67, 18.77], [-2.68, 5.67, 18.92], [2.64, 9.45, 18.92], [-0.02, 7.56, 18.92], [-0.01, 3.78, 18.92], [-0.01, 1.89, 19.07], [-1.41, 3.86, 20.2], [-3.93, 7.5, 20.15], [-1.26, 7.47, 20.37], [1.24, 11.39, 20.3], [2.71, 9.43, 21.54], [-0.01, 1.9, 21.58], [-0.05, 5.66, 21.6], [-2.68, 3.81, 21.61], [-2.7, 7.53, 21.62], [-2.73, 5.67, 21.64], [1.18, 7.61, 22.77], [-1.31, 3.78, 22.9], [1.35, 11.22, 22.92], [3.85, 7.5, 23.1], [-0.01, 5.66, 24.21], [-2.7, 5.74, 24.58], [2.66, 9.46, 24.24], [0.01, 7.54, 24.21], [-0.04, 3.77, 24.25], [-0.14, 9.4, 24.18], [-3.84, 7.85, 25.4], [1.3, 11.11, 25.53], [-1.01, 1.84, 43.22], [-2.37, 11.77, 43.02], [-0.92, 13.39, 43.15], [-1.64, 5.6, 42.98], [3.05, 7.66, 42.85], [-2.32, 7.63, 42.82], [-3.19, 9.68, 42.94], [1.56, 9.31, 42.64], [-2.3, 3.51, 42.67], [1.64, 5.78, 42.61], [0.39, 1.76, 41.51], [-0.86, 7.87, 41.29], [-1.3, 11.34, 41.23], [-3.72, 7.35, 41.24], [-0.01, 13.29, 41.14], [-0.06, 5.72, 41.21], [1.58, 11.71, 40.99], [4.1, 7.71, 40.94], [-0.84, 3.6, 40.98], [0.35, 9.76, 40.89], [1.58, 5.64, 39.58], [-2.35, 7.89, 39.46], [-3.86, 9.69, 39.51], [1.94, 9.36, 39.33], [-2.34, 3.85, 39.25], [-2.38, 11.41, 39.24], [-1.31, 5.9, 39.18], [-0.89, 13.13, 39.03], [2.97, 7.37, 39.03], [-0.99, 9.59, 38.93], [0.32, 5.48, 37.62], [1.44, 11.65, 37.57], [-3.45, 7.55, 37.56], [-0.97, 3.52, 37.46], [0.65, 1.96, 37.4], [0.66, 9.52, 37.4], [4.36, 7.95, 37.33], [1.91, 3.93, 37.24], [1.45, 7.39, 37.23], [0.29, 13.55, 37.17], [-0.98, 9.42, 35.89], [-2.38, 4.11, 35.8], [-0.89, 5.91, 35.8], [-1.34, 13.14, 35.66], [-2.36, 7.63, 35.57], [2.97, 7.63, 35.57], [1.93, 9.67, 35.47], [-3.84, 9.34, 35.34], [-2.35, 11.15, 35.34], [-3.75, 5.83, 35.25], [0.3, 9.26, 33.97], [4.5, 7.87, 33.91], [-1.28, 3.77, 33.9], [1.59, 7.3, 33.8], [-0.02, 5.73, 33.74], [-0.07, 13.29, 33.74], [1.6, 4.17, 33.68], [-1.28, 7.71, 33.58], [-0.85, 11.16, 33.57], [0.31, 2.21, 33.51], [-3.74, 5.64, 32.23], [2.99, 7.88, 32.14], [1.5, 9.69, 32.14], [-3.41, 9.36, 32.01], [-2.37, 11.41, 31.91], [-2.35, 3.85, 31.91], [4.02, 5.9, 31.81], [-0.89, 5.57, 31.68], [-2.38, 7.37, 31.68], [-0.96, 2.05, 31.59], [0.3, 12.99, 30.3], [1.49, 3.99, 30.19], [1.96, 7.59, 30.14], [-0.97, 11.04, 30.35], [0.65, 9.56, 29.95], [0.65, 1.9, 30.04], [-0.96, 7.88, 29.81], [1.96, 11.47, 29.86], [-3.86, 7.36, 29.87], [0.4, 5.98, 29.89], [-0.9, 1.95, 28.34], [-2.33, 11.49, 28.54], [-0.95, 13.52, 28.56], [-1.02, 5.42, 28.32], [3.03, 7.59, 28.04], [-2.43, 7.37, 28.12], [-3.31, 9.5, 28.01], [1.67, 9.29, 27.89], [-2.5, 3.72, 27.81], [1.78, 5.74, 27.92], [0.33, 1.89, 26.56], [-1.13, 7.5, 26.04], [-1.38, 11.39, 25.4], [-3.36, 5.67, 27.09], [-0.08, 12.89, 26.65], [0.19, 5.62, 26.52], [-0.33, 10.99, 27.86], [4.27, 7.48, 25.94], [-1.28, 3.8, 25.75], [0.06, 9.46, 26.48]], "relaxed_positions_A": [[-3.7, 7.58, 7.18], [1.63, 3.77, 7.23], [-0.2, 13.24, 8.03], [2.6, 5.68, 8.15], [-2.76, 9.45, 8.17], [-5.19, 7.53, 8.28], [0.12, 11.37, 8.3], [-0.13, 9.44, 8.2], [-1.45, 11.38, 9.38], [1.24, 7.45, 9.7], [3.96, 7.52, 9.46], [1.19, 3.87, 9.77], [-2.71, 9.45, 10.77], [-0.04, 9.44, 10.9], [-0.08, 13.25, 10.92], [-2.69, 11.33, 10.9], [2.64, 7.56, 10.9], [2.71, 5.67, 11.02], [-4.03, 7.65, 12.25], [-1.27, 11.23, 12.14], [1.44, 3.69, 12.36], [-1.36, 7.66, 12.24], [-0.04, 13.23, 13.42], [2.65, 5.67, 13.57], [-2.7, 9.45, 13.57], [5.32, 7.56, 13.57], [-0.03, 11.34, 13.57], [-0.03, 9.45, 13.72], [-1.44, 11.44, 14.84], [1.39, 7.45, 14.84], [4.06, 7.45, 14.99], [1.25, 3.89, 14.99], [-2.7, 9.45, 16.1], [-0.03, 9.45, 16.25], [-0.04, 13.23, 16.25], [2.66, 3.78, 16.25], [2.65, 7.56, 16.25], [2.65, 5.67, 16.4], [-4.1, 7.66, 17.51], [-1.29, 11.23, 17.51], [1.4, 3.67, 17.66], [-1.43, 7.66, 17.66], [-0.04, 13.23, 18.77], [2.65, 5.67, 18.92], [-2.7, 9.45, 18.92], [5.32, 7.56, 18.92], [-0.03, 11.34, 18.92], [-0.03, 9.45, 19.07], [-1.45, 11.43, 20.16], [1.43, 7.5, 20.15], [4.09, 7.45, 20.37], [1.25, 3.84, 20.33], [-2.63, 9.45, 21.55], [-0.01, 9.46, 21.56], [0.01, 13.24, 21.61], [2.67, 3.81, 21.57], [2.64, 7.53, 21.6], [2.6, 5.67, 21.69], [-4.18, 7.66, 22.8], [-1.26, 11.39, 22.8], [1.39, 3.71, 22.99], [-1.52, 7.51, 23.15], [0.13, 13.23, 24.3], [2.69, 5.64, 24.28], [-2.66, 9.52, 24.22], [-5.33, 7.57, 24.33], [0.01, 11.31, 24.19], [-0.15, 1.9, 24.28], [1.44, 7.55, 25.44], [1.26, 3.76, 25.64], [1.64, 7.58, 7.18], [1.61, 11.33, 7.23], [-0.18, 5.68, 8.03], [-2.74, 5.68, 8.15], [2.58, 9.45, 8.17], [0.15, 7.53, 8.28], [0.14, 3.81, 8.3], [-0.11, 1.88, 8.2], [-1.43, 3.82, 9.38], [-4.1, 7.45, 9.7], [-1.38, 7.52, 9.46], [1.17, 11.43, 9.77], [2.63, 9.45, 10.77], [-0.02, 1.88, 10.9], [-0.06, 5.69, 10.92], [-2.67, 3.77, 10.9], [-2.69, 7.56, 10.9], [-2.63, 5.67, 11.02], [1.31, 7.65, 12.25], [-1.25, 3.67, 12.14], [1.42, 11.25, 12.36], [3.98, 7.66, 12.24], [-0.02, 5.67, 13.42], [-2.68, 5.67, 13.57], [2.64, 9.45, 13.57], [-0.02, 7.56, 13.57], [-0.01, 3.78, 13.57], [-0.01, 1.89, 13.72], [-1.42, 3.89, 14.84], [-3.95, 7.45, 14.84], [-1.28, 7.45, 14.99], [1.23, 11.44, 14.99], [2.64, 9.45, 16.1], [-0.01, 1.89, 16.25], [-0.02, 5.67, 16.25], [2.64, 11.34, 16.25], [-2.69, 7.56, 16.25], [-2.68, 5.67, 16.4], [1.24, 7.66, 17.51], [-1.27, 3.67, 17.51], [1.38, 11.23, 17.66], [3.91, 7.66, 17.66], [-0.02, 5.67, 18.77], [-2.68, 5.67, 18.92], [2.64, 9.45, 18.92], [-0.02, 7.56, 18.92], [-0.01, 3.78, 18.92], [-0.01, 1.89, 19.07], [-1.41, 3.88, 20.2], [-3.91, 7.5, 20.16], [-1.25, 7.46, 20.38], [1.24, 11.39, 20.32], [2.72, 9.43, 21.54], [-0.01, 1.89, 21.6], [-0.04, 5.66, 21.62], [-2.68, 3.81, 21.62], [-2.7, 7.53, 21.64], [-2.74, 5.67, 21.68], [1.17, 7.62, 22.78], [-1.3, 3.79, 22.91], [1.36, 11.22, 22.95], [3.86, 7.49, 23.12], [0.01, 5.67, 24.22], [-2.7, 5.72, 24.58], [2.66, 9.44, 24.27], [0.01, 7.55, 24.23], [-0.03, 3.76, 24.26], [-0.14, 9.4, 24.21], [-3.84, 7.85, 25.44], [1.29, 11.09, 25.57], [-1.02, 1.84, 43.13], [-2.39, 11.76, 42.93], [-0.93, 13.39, 43.07], [-1.65, 5.59, 42.9], [3.03, 7.65, 42.76], [-2.33, 7.63, 42.73], [-3.2, 9.68, 42.85], [1.55, 9.31, 42.55], [-2.31, 3.51, 42.59], [1.63, 5.77, 42.52], [0.38, 1.76, 41.43], [-0.87, 7.86, 41.21], [-1.31, 11.33, 41.14], [-3.73, 7.34, 41.15], [-0.02, 13.29, 41.05], [-0.07, 5.72, 41.13], [1.57, 11.71, 40.91], [4.09, 7.71, 40.86], [-0.85, 3.6, 40.9], [0.34, 9.76, 40.81], [1.57, 5.64, 39.5], [-2.36, 7.89, 39.37], [-3.87, 9.68, 39.43], [1.93, 9.35, 39.24], [-2.35, 3.84, 39.16], [-2.39, 11.41, 39.15], [-1.33, 5.89, 39.09], [-0.9, 13.13, 38.94], [2.96, 7.37, 38.95], [-1.0, 9.59, 38.84], [0.31, 5.48, 37.54], [1.43, 11.64, 37.48], [-3.46, 7.54, 37.47], [-0.98, 3.52, 37.37], [0.64, 1.96, 37.31], [0.65, 9.52, 37.31], [4.35, 7.95, 37.25], [1.9, 3.92, 37.15], [1.44, 7.38, 37.15], [0.28, 13.55, 37.09], [-0.99, 9.42, 35.8], [-2.39, 4.11, 35.71], [-0.9, 5.91, 35.71], [-1.35, 13.14, 35.58], [-2.37, 7.62, 35.48], [2.96, 7.62, 35.48], [1.92, 9.67, 35.39], [-3.85, 9.34, 35.25], [-2.36, 11.14, 35.25], [-3.76, 5.83, 35.17], [0.29, 9.26, 33.88], [4.49, 7.86, 33.82], [-1.29, 3.76, 33.82], [1.58, 7.3, 33.72], [-0.03, 5.73, 33.66], [-0.08, 13.29, 33.65], [1.59, 4.17, 33.59], [-1.29, 7.7, 33.49], [-0.86, 11.16, 33.48], [0.3, 2.21, 33.43], [-3.76, 5.64, 32.14], [2.98, 7.88, 32.05], [1.49, 9.68, 32.05], [-3.42, 9.35, 31.92], [-2.39, 11.4, 31.82], [-2.36, 3.84, 31.82], [4.01, 5.89, 31.73], [-0.9, 5.56, 31.59], [-2.39, 7.37, 31.6], [-0.97, 2.05, 31.51], [0.28, 12.98, 30.24], [1.49, 3.99, 30.13], [1.94, 7.59, 30.09], [-0.98, 11.03, 30.29], [0.64, 9.56, 29.92], [0.65, 1.89, 30.0], [-0.97, 7.88, 29.77], [1.94, 11.46, 29.82], [-3.88, 7.35, 29.81], [0.4, 5.98, 29.85], [-0.91, 1.95, 28.32], [-2.34, 11.5, 28.49], [-0.98, 13.52, 28.53], [-1.04, 5.41, 28.31], [3.01, 7.59, 28.02], [-2.44, 7.36, 28.1], [-3.29, 9.5, 27.99], [1.66, 9.29, 27.88], [-2.52, 3.71, 27.79], [1.76, 5.75, 27.9], [0.34, 1.9, 26.58], [-1.12, 7.5, 26.05], [-1.39, 11.4, 25.43], [-3.37, 5.66, 27.09], [-0.08, 12.9, 26.67], [0.16, 5.61, 26.54], [-0.3, 11.02, 27.87], [4.26, 7.47, 25.95], [-1.29, 3.82, 25.75], [0.05, 9.47, 26.5]], "largest_force_eV_per_A": 0.066}, "notes_on_the_results": {"warnings": ["LaAlO₃'s bare levels, and so the dipole, are those of its partly filled plane, and may be far from a real surface's. So may the line-up, where the crystals hardly bond.", "The joined cell has rearranged, moving an atom of O in Ho₂O₃ by 2.6 Å, and another search could end elsewhere."]}, "run_times": ["structure search with the learned potential PET-MAD and D3 (240 atoms): 770 s on 16 vCPUs (AMD EPYC).", "r²SCAN+rVV10 potentials and edges of a bulk crystal in our DFT code, 2 runs (10 to 40 atoms): 9 to 13 s each on 16 vCPUs (Intel Xeon).", "HSE06 band edges of a bulk crystal in our DFT code (10 atoms): 6 s on 16 vCPUs (AMD EPYC).", "HSE06 band edges of a bulk crystal in our DFT code (40 atoms): 229 s on 60 vCPUs (Intel Xeon).", "r²SCAN+rVV10 relaxation of a slab in our DFT code, 7 runs (100 to 240 atoms): 97 to 755 s each on 16 vCPUs (AMD EPYC, Intel Xeon).", "r²SCAN+rVV10 single point of a slab in our DFT code, 3 runs (240 atoms): 281 to 339 s each on 60 vCPUs (Intel Xeon).", "r²SCAN+rVV10 single point of a slab in our DFT code, 4 runs (100 to 140 atoms): 81 to 362 s each on 16 vCPUs (AMD EPYC, Intel Xeon)."]}